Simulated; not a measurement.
{"series": "Bi clusters on bare WC(0001), ending in W", "what_changes": "the number of atoms", "about": "These values are gathered from the members' own records, and the series may have further members that aren't given here. A pair of members is compared in the methods that have both. The methods disagree on it if two put it in opposite orders, each by more than any stated margin, and it's otherwise too close to tell if one is within that margin. Signs are counted likewise. A percentage is null where the mean size is within the margin. Agreement between methods doesn't show that they're right.", "quantities": [{"quantity": "binding of the last atom, against a lone adatom, in eV", "methods_and_checks": ["Slab DFT in our DFT code, on the lowest flat and heaped clusters that a search with learned potentials and DFT found. Each semilocal method relaxed those, and any hybrid's or VASP's values are single points. A positive binding is a gain. One that breaks or much stretches a bond of the slab counts as reacted, and is used only where no other was found, or where most clusters react. A cluster is heaped if an atom sits on top of others, or stands over 1.2 Å above one and clearly further from the slab, so an upright one counts. Any other is called flat, and can be tilted, puckered or even three-dimensional. Either may be a saddle. This method missed our own marks against measurements. In r²SCAN+rVV10, dimers' binding on metals had a median error of 47% (0.09 eV; always guessing the measured median gives 34%), too strong in 6 of 14, with the right sign in 10 of 11 changes over 0.1 eV. Lone atoms' binding, nearly all on metals, had a median error of 26% (0.53 eV; always guessing the measured median gives 15%), too strong in 21 of 26, with the right sign in 48 of 62 changes over 0.1 eV. Whether the flat cluster of six is the lower gave the observed wetting in 50 of 59 pairs, and wrongly said 'wets' in 9 and 'does not wet' in 0, while guessing that metals alone are wetted gets 50. No nitride, silica or passivated face was among these. The search can miss a form's lowest cluster, and the slab, its mesh or a sheet's cell can be too small. A search of twice the effort from another seed, on 25 random pairs whose surface mostly stays intact, ended over 0.1 eV lower for 8 of 129 structures and as much higher for 1 (by at most 1.2 eV, or 11% of that one's binding against free atoms). It found 6 forms that the first hadn't, and missed 3. With a denser mesh (and a metal one layer thicker) or a wider sheet, the binding per atom of 12 clusters of four against free atoms moved by at most 0.09 eV (2%). Heaped less flat moved by at most 0.11 eV (10% of its mean size), but for one case whose new search missed the lowest heap, by 2.0 eV."], "members": [{"member": "2 atoms", "r²SCAN+rVV10": -0.09, "RPBE": -0.07, "PBEsol": 0.04}, {"member": "3 atoms", "r²SCAN+rVV10": 0.28, "RPBE": 0.27, "PBEsol": 0.29}, {"member": "4 atoms", "note": "Its own record lists doubts.", "r²SCAN+rVV10": 0.07, "RPBE": 0.02, "PBEsol": 0.11}], "agreement": {"margin": 0.05, "all methods": {"on_each_member's_sign": {"agree": 1, "disagree": 0, "too_close_to_tell": 2}, "on_each_pair's_order": {"agree": 3, "disagree": 0}}, "RPBE against r²SCAN+rVV10": {"on_each_member's_sign": {"agree": 2, "disagree": 0, "too_close_to_tell": 1}, "on_each_pair's_order": {"agree": 3, "disagree": 0}, "mean_difference": -0.0133, "mean_absolute_difference_as_percent_of_the_mean_size": 18.2, "mean_absolute_difference_in_changes_between_members_as_percent_of_their_mean_size": 18.9}, "PBEsol against r²SCAN+rVV10": {"on_each_member's_sign": {"agree": 2, "disagree": 0, "too_close_to_tell": 1}, "on_each_pair's_order": {"agree": 3, "disagree": 0}, "mean_difference": 0.06, "mean_absolute_difference_as_percent_of_the_mean_size": 40.9, "mean_absolute_difference_in_changes_between_members_as_percent_of_their_mean_size": 32.4}}}]}